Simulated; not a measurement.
{"formula": "Na8HfSb4", "space_group": "Fd-3m", "property": "effective masses", "method": {"name": "r²SCAN+rVV10 without spin–orbit coupling or phonons, as the bare bands' conductivity masses, averaged over each edge's carriers at 300 K", "program": "The DFT code and BoltzTraP2 26.3.1", "known_error": "In our tests against HSE06 with spin–orbit coupling, r²SCAN's mean masses were 8% off for the electrons of 12 semiconductors and 13% off for the holes of nine, which were mostly too light."}, "notes": ["The distance to the next band is the least at one k-point, among the states within 0.1 eV of the edge.", "Spin–orbit coupling on its heavy atoms can change the masses markedly.", "Spin–orbit coupling splits a degenerate valence top, and in our tests on nine cubic crystals made the holes' density-of-states mass 1.8 times lighter.", "The remaining notes are on the crystal's structure and ground state.", "The gap in r²SCAN+rVV10 is typically 20 to 30% too narrow, by our tests.", "With spin–orbit coupling a gap in r²SCAN+rVV10 is usually too narrow, so it needn't be nearer the real one than the gap without."], "caution": "The crystal's structure or ground state is in some doubt; see the notes after the results.", "structure": {"origin_choice": 2, "cell": {"a": 14.67}, "sites": [["Na", "16c", 0, 0, 0], ["Na", "48f", 0.4012, 0.125, 0.125], ["Hf", "8a", 0.125, 0.125, 0.125], ["Sb", "32e", 0.2345, 0.2345, 0.2345]], "relaxed_in": "r²SCAN+rVV10", "starting_structure": "a guess, made by putting other elements into another crystal's structure, and relaxing or resizing it with learned potentials"}, "values": {"electron_mass_mₑ": 0.92, "electron_density_of_states_mass_mₑ": 1.9, "effective_density_of_conduction_states_at_300_K_per_cm3": 6.7e+19, "conduction_bottom_at": "Γ", "distance_to_the_next_conduction_band_eV": 0.0, "hole_mass_mₑ": 1.1, "hole_density_of_states_mass_mₑ": 2.2, "effective_density_of_valence_states_at_300_K_per_cm3": 8.2e+19, "valence_top_at": "Γ", "distance_to_the_next_valence_band_eV": 0.0}, "ground_state": {"method": "r²SCAN+rVV10", "program": "dft", "energy_above_hull_meV_per_atom": 0, "magnetic_order": "none"}, "notes_on_the_results": {"notes": ["Three bands meet at the conduction bottom, to within 5 meV.", "Three bands meet at the valence top, to within 5 meV.", "The remaining notes are on the crystal's structure and ground state.", "The ground state's band edges weren't searched for again with spin–orbit coupling, so its gap with that may be too wide."]}, "run_times": {"this_property": ["r²SCAN+rVV10 single point with band energies, 6 runs (26 atoms, 16 k-points): from 11 s (bands at 8 k-points) to 1.9 min (bands at 320 k-points) on 16 vCPUs (Intel Xeon), summing to 5.1 min.", "BoltzTraP2, band interpolation and Boltzmann transport (26 atoms, 10 bands, 119 irreducible k-points): 3 s on 4 vCPUs (AMD EPYC).", "Together these used 82 vCPU-minutes."]}}